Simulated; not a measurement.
{"property": "how strain changes a point defect's energies", "host": "β-Ga2O3", "formula": "Ga2O3", "defect": "Re on a site of Ga", "symbol": "Re_Ga", "method": "Plane-wave PAW DFT, in a supercell of 170 sites with one k-point away from Γ, Gaussian smearing of 0.01 eV and no symmetry, at 0 K and without vibrations, dispersion or spin–orbit coupling. Each charge starts from its own lowest site, structure and spin, which a search of many sites, rebonded shapes and random moves had found in r²SCAN and HSE06, without strain. HSE06 relaxed the atoms to 0.005 eV/Å without strain, and to 0.01 at each strain of the series. DD-r²SCAN and r²SCAN each moved the atoms again, without strain. Each method has its own lattice and elastic constants, and its cutoff's middle is 510 eV in HSE06, 570 eV in DD-r²SCAN and 570 eV in r²SCAN. DD-r²SCAN is a dielectric-dependent global hybrid on r²SCAN, whose 26.5% of exact exchange is the inverse of r²SCAN's optical permittivity. G₀W₀ gives only the slope of the host's gap, on r²SCAN's orbitals and lattice and among 4×2×2 k-points, and warned that its gap or screening isn't converged. Each relaxed cell was searched for lower electronic states, with an open shell's net spin held. A strained one starts from the unstrained structure and magnetic order, so another form may come lower under strain. Dipoles come from the stress less the perfect supercell's, averaged over the defect's own symmetry. Charged formation energies have Kumagai and Oba's correction, with r²SCAN's static permittivity and its slope in the strain. Their dipoles take the band edge's own slope, in place of the program's estimated offset.", "known_error": "Against measurements, and as a share of their mean size, HSE06 missed the volumes of 12 dopants in Si, Ge, GaAs and diamond by 20% on average, the pressure shifts of 16 levels in Si, Ge, GaAs and InP by 19%, and the traceless dipoles of 6 defects in Si and diamond by 26%, with every clear sign right. Most of those levels' shifts are largely the band's own. No other host was checked, and so no oxide or nitride.", "definitions": "Strain and stress are positive in tension. The conventional cell's a lies along x and its b in the plane of x and y, and tensors are listed as xx, yy, zz, yz, xz and xy. The elastic dipole is minus the formation energy's slope in the strain, with the atoms' chemical potentials fixed. The relaxation volume is that energy's slope in the pressure, where 1 Å³ is 6.24 meV/GPa. It's the crystal's change of volume at a fixed number of sites. An atom's listed neighbours are only its nearest, and may leave out bonds that are over about a tenth longer. A charged defect's values depend on where its electrons go, and have the Fermi level tied to the valence band's top unless they name the conduction band. Where a strain splits either edge, dipoles and slopes take its mean, while the series takes the highest valence state and the lowest conduction one. Under biaxial strain the crystal is a film on the named plane with a free face, and under uniaxial stress a bar along the named direction with free sides, both by linear elasticity. The values hold only for the printed form and its copies under the host's symmetry. Any form on an unlike site or along an unlike bond wasn't strained, though it can lie close in energy and have slopes of the other sign.", "notes": ["By the search it can also take the charge +4, at which it wasn't strained.", "All the methods share a supercell and k-point that needn't have the host's symmetry. Where an unpaired electron has nearly equal orbitals to choose from, that can pick one or turn the dipole."], "host_crystal": {"space_group": "C2/m", "a_b_c_Å": {"HSE06": [12.279, 3.042, 5.808], "DD-r²SCAN": [12.163, 3.017, 5.77], "r²SCAN": [12.256, 3.04, 5.809]}, "β_in_HSE06_degrees": 103.8, "volume_per_atom_Å3": {"HSE06": 10.53, "DD-r²SCAN": 10.28, "r²SCAN": 10.51}, "bulk_modulus_GPa": {"HSE06": 181, "DD-r²SCAN": 197, "r²SCAN": 181}, "elastic_constants_in_HSE06_GPa": {"C11": 246, "C12": 127, "C13": 135, "C15": -19, "C22": 357, "C23": 81, "C25": 14, "C33": 358, "C35": 8, "C44": 52, "C46": 18, "C55": 76, "C66": 99}, "band_gap_eV": {"HSE06": 4.19, "DD-r²SCAN": 5.74, "r²SCAN": 3.02}, "gap_under_pressure_meV_per_GPa": {"HSE06": 46.3, "DD-r²SCAN": 44.7, "r²SCAN": 45.0, "G₀W₀": 53.8}, "dipole_to_add_per_unit_charge_for_the_conduction_band_in_HSE06_eV": [8.4, 7.8, 9.0, 0.0, -0.6, 0.0]}, "states": [{"charge": 3, "net_spin_μB": 1, "structure_in_HSE06": {"point_group_within_0.04_Å": "m", "in_words": "One Re has 6 O at 1.84 to 2.02 Å, and lies on a site of Ga, which in the perfect crystal has 6 neighbours at a mean 2.00 Å. The largest moments, in μB, are 0.74 on Re.", "nearest_atoms_Å": ["Re 0.00 0.00 0.00", "O 1.78 0.00 0.48", "O 0.21 1.44 -1.17", "O 0.22 -1.44 -1.17", "O -1.87 0.00 -0.26", "O -0.22 -1.46 1.37", "O -0.23 1.46 1.37"]}, "Bader_charges_and_volumes_in_HSE06": "Re +2.98 e and 9.2 Å³; the perfect host's Ga +2.01 e and 7.7 Å³; the perfect host's O -1.34 e and 12.4 Å³", "elastic_dipole_eV": {"HSE06": [2.9, 10.3, 9.2, 0.0, -0.3, 0.0], "r²SCAN": [2.2, 9.6, 9.0, 0.0, -0.7, 0.0]}, "relaxation_volume_Å3": {"HSE06": 6.0, "DD-r²SCAN": 5.8, "r²SCAN": 5.4}, "relaxation_volume_with_the_Fermi_level_at_the_conduction_band_Å3": {"HSE06": 28.2, "DD-r²SCAN": 27.3, "r²SCAN": 27.1}, "slopes_of_the_formation_energy": {"meV_per_%_of_biaxial_strain": {"(0 0 1)": {"HSE06": -76, "DD-r²SCAN": -83, "r²SCAN": -60}}, "meV_per_%_of_strain_under_uniaxial_stress": {"[1 0 0]": {"HSE06": 32, "DD-r²SCAN": 32, "r²SCAN": 38}}}}, {"charge": 2, "net_spin_μB": 2, "structure_in_HSE06": {"point_group_within_0.04_Å": "1", "in_words": "One Re has 6 O at 1.88 to 2.05 Å, and lies on a site of Ga, which in the perfect crystal has 6 neighbours at a mean 2.00 Å. The largest moments, in μB, are 1.51 on Re and 0.12 on O.", "nearest_atoms_Å": ["Re 0.00 0.00 0.00", "O 0.27 -1.43 -1.18", "O -1.90 0.04 -0.34", "O 1.87 0.00 0.57", "O 0.30 1.54 -1.19", "O -0.19 1.47 1.35", "O -0.17 -1.50 1.38"]}, "Bader_charges_and_volumes_in_HSE06": "Re +2.70 e and 10.1 Å³", "elastic_dipole_eV": {"HSE06": [2.8, 7.0, 6.1, -1.3, 0.2, -0.3], "DD-r²SCAN": [3.3, 7.9, 6.7, -1.4, 0.3, -0.3], "r²SCAN": [2.5, 6.9, 6.4, -1.2, -0.1, -0.3]}, "relaxation_volume_Å3": {"HSE06": 4.4, "DD-r²SCAN": 4.5, "r²SCAN": 4.3}, "relaxation_volume_with_the_Fermi_level_at_the_conduction_band_Å3": {"HSE06": 19.2, "DD-r²SCAN": 18.8, "r²SCAN": 18.7}, "slopes_of_the_formation_energy": {"meV_per_%_of_biaxial_strain": {"(0 0 1)": {"HSE06": -61, "DD-r²SCAN": -71, "r²SCAN": -54}}, "meV_per_%_of_strain_under_uniaxial_stress": {"[1 0 0]": {"HSE06": 12, "DD-r²SCAN": 10, "r²SCAN": 17}}}}, {"charge": 1, "net_spin_μB": 3, "structure_in_HSE06": {"point_group_within_0.04_Å": "m", "in_words": "One Re has 6 O at 1.99 to 2.06 Å, and lies on a site of Ga, which in the perfect crystal has 6 neighbours at a mean 2.00 Å. The largest moments, in μB, are 2.33 on Re, 0.10 on O, 0.10 on O and 0.10 on O.", "nearest_atoms_Å": ["Re 0.00 0.00 0.00", "O 0.31 1.55 -1.22", "O 0.31 -1.55 -1.22", "O -1.96 0.00 -0.42", "O 1.93 0.00 0.61", "O -0.15 -1.53 1.37", "O -0.15 1.53 1.37"]}, "Bader_charges_and_volumes_in_HSE06": "Re +2.35 e and 11.3 Å³", "elastic_dipole_eV": {"HSE06": [4.2, 6.8, 5.2, 0.0, 1.0, 0.0], "DD-r²SCAN": [4.9, 7.8, 6.0, 0.0, 1.2, 0.0], "r²SCAN": [4.1, 7.0, 5.5, 0.0, 0.9, 0.0]}, "relaxation_volume_Å3": {"HSE06": 4.6, "DD-r²SCAN": 4.9, "r²SCAN": 4.7}, "relaxation_volume_with_the_Fermi_level_at_the_conduction_band_Å3": {"HSE06": 12.0, "DD-r²SCAN": 12.1, "r²SCAN": 12.0}, "slopes_of_the_formation_energy": {"meV_per_%_of_biaxial_strain": {"(0 0 1)": {"HSE06": -79, "DD-r²SCAN": -91, "r²SCAN": -78}}, "meV_per_%_of_strain_under_uniaxial_stress": {"[1 0 0]": {"HSE06": -9, "DD-r²SCAN": -11, "r²SCAN": -6}}}}], "levels": [{"transition": "(+3/+2)", "above_the_valence_band_eV": {"HSE06": 1.11, "DD-r²SCAN": 1.51, "r²SCAN": 0.5}, "growth_of_its_distance_from_the_valence_band_meV_per_GPa": {"HSE06": -10, "DD-r²SCAN": -8, "r²SCAN": -7}, "growth_of_its_distance_from_the_conduction_band_meV_per_GPa": {"HSE06": 56, "DD-r²SCAN": 53, "r²SCAN": 52}}, {"transition": "(+2/+1)", "above_the_valence_band_eV": {"HSE06": 1.79, "DD-r²SCAN": 2.25, "r²SCAN": 1.13}, "growth_of_its_distance_from_the_valence_band_meV_per_GPa": {"HSE06": 2, "DD-r²SCAN": 3, "r²SCAN": 3}, "growth_of_its_distance_from_the_conduction_band_meV_per_GPa": {"HSE06": 45, "DD-r²SCAN": 42, "r²SCAN": 42}}], "agreement_of_the_methods": "Each of the defect's volumes and slopes has 3 methods. Of the 15 that aren't close to zero, they agree on every sign, and their range is a median 9% of the largest size. They agree on the order of the charges' volumes.", "series_in_HSE06": {"hydrostatic_pressure": {"volume_change_%": [-1.5, 0.0, 1.5], "pressure_GPa": [2.8, 0.0, -2.63], "band_gap_eV": [4.316, 4.19, 4.065], "charge_+3": {"change_in_formation_energy_meV": [105, 0, -110], "the_same_at_the_conduction_band_meV": [482, 0, -486], "mean_distance_from_Re_to_its_6_nearest_O_Å": [1.912, 1.917, 1.921]}, "charge_+2": {"change_in_formation_energy_meV": [76, 0, -76], "the_same_at_the_conduction_band_meV": [328, 0, -326], "mean_distance_from_Re_to_its_6_nearest_O_Å": [1.959, 1.964, 1.969]}, "charge_+1": {"change_in_formation_energy_meV": [81, 0, -78], "the_same_at_the_conduction_band_meV": [207, 0, -203], "mean_distance_from_Re_to_its_6_nearest_O_Å": [2.014, 2.02, 2.026]}, "(+3/+2)_above_the_valence_band_eV": [1.083, 1.111, 1.145], "(+2/+1)_above_the_valence_band_eV": [1.79, 1.785, 1.783]}, "biaxial_strain_on_(0 0 1)": {"strain_%": [-2.0, -1.0, 0.0, 1.0, 2.0], "stress_GPa": [-7.17, -3.62, 0.0, 3.62, 7.17], "volume_change_per_unit_strain": 1.39, "band_gap_eV": [4.386, 4.293, 4.19, 4.038, 3.861], "rise_of_the_valence_top_beyond_its_mean_slope_meV": [-2, -1, 0, 41, 98], "charge_+3": {"change_in_formation_energy_meV": [124, 71, 0, 37, 108], "the_same_at_the_conduction_band_meV": [712, 380, 0, -420, -880], "mean_distance_from_Re_to_its_6_nearest_O_Å": [1.908, 1.913, 1.917, 1.921, 1.924]}, "charge_+2": {"change_in_formation_energy_meV": [105, 58, 0, 16, 58], "the_same_at_the_conduction_band_meV": [497, 264, 0, -288, -600], "mean_distance_from_Re_to_its_6_nearest_O_Å": [1.955, 1.96, 1.964, 1.969, 1.973]}, "charge_+1": {"change_in_formation_energy_meV": [153, 78, 0, -39, -61], "the_same_at_the_conduction_band_meV": [349, 181, 0, -191, -390], "mean_distance_from_Re_to_its_6_nearest_O_Å": [2.009, 2.014, 2.02, 2.026, 2.032]}, "(+3/+2)_above_the_valence_band_eV": [1.092, 1.097, 1.111, 1.09, 1.061], "(+2/+1)_above_the_valence_band_eV": [1.833, 1.806, 1.785, 1.73, 1.666]}, "uniaxial_stress_along_[1 0 0]": {"strain_%": [-1.0, 0.0, 1.0], "stress_GPa": [-1.6, 0.0, 1.59], "volume_change_per_unit_strain": 0.39, "band_gap_eV": [4.221, 4.19, 4.157], "charge_+3": {"change_in_formation_energy_meV": [-35, 0, 35], "the_same_at_the_conduction_band_meV": [58, 0, -65], "mean_distance_from_Re_to_its_6_nearest_O_Å": [1.917, 1.917, 1.917]}, "charge_+2": {"change_in_formation_energy_meV": [-13, 0, 15], "the_same_at_the_conduction_band_meV": [48, 0, -51], "mean_distance_from_Re_to_its_6_nearest_O_Å": [1.963, 1.964, 1.965]}, "charge_+1": {"change_in_formation_energy_meV": [8, 0, -6], "the_same_at_the_conduction_band_meV": [39, 0, -39], "mean_distance_from_Re_to_its_6_nearest_O_Å": [2.019, 2.02, 2.021]}, "(+3/+2)_above_the_valence_band_eV": [1.132, 1.111, 1.091], "(+2/+1)_above_the_valence_band_eV": [1.807, 1.785, 1.764]}}, "run_times": ["HSE06 relaxation and search for lower states of the perfect supercell, in the DFT code (170 atoms): 29 s on one H200.", "HSE06 relaxation and search for lower states, in the DFT code, 3 runs (170 atoms): 30 to 58 s each on one H100.", "HSE06 relaxations and searches for lower states under strain of the perfect supercell, in the DFT code, 2 runs (170 atoms): 53 to 57 s each on one H200.", "HSE06 relaxations and searches for lower states under strain of the perfect supercell, in the DFT code (170 atoms): 91 s on one H100.", "HSE06 relaxations and searches for lower states under strain, in the DFT code, 3 runs (170 atoms): 187 to 333 s each on one H100.", "DD-r²SCAN relaxation and search for lower states of the perfect supercell, in the DFT code (170 atoms): 42 s on one H200.", "DD-r²SCAN relaxation and search for lower states, in the DFT code, 3 runs (170 atoms): 48 to 91 s each on one H100.", "r²SCAN relaxation and search for lower states of the perfect supercell, in the DFT code (170 atoms): 139 s on 8 vCPUs (AMD EPYC).", "r²SCAN relaxation and search for lower states, in the DFT code, 3 runs (170 atoms): 355 to 533 s each on 8 vCPUs (AMD EPYC, Intel Xeon)."]}